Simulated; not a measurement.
{"property": "how strain changes a point defect's energies", "host": "silicon", "formula": "Si", "defect": "Pt on a site of Si paired with Zn on a site of Si", "symbol": "Pt_Si–Zn_Si", "method": "Plane-wave PAW DFT, in a supercell of 256 sites with one k-point away from Γ, Gaussian smearing of 0.01 eV and no symmetry, at 0 K and without vibrations, dispersion or spin–orbit coupling. Each charge starts from its own lowest site, structure and spin, which a search of many sites, rebonded shapes and random moves had found in r²SCAN and HSE06, without strain and with an older build. HSE06 relaxed the atoms to 0.005 eV/Å without strain, and to 0.01 at each strain of the series. DD-r²SCAN and r²SCAN each moved the atoms again, without strain. Each method has its own lattice and elastic constants, and its cutoff's middle is 390 eV in HSE06, 570 eV in DD-r²SCAN and 570 eV in r²SCAN. DD-r²SCAN is a dielectric-dependent global hybrid on r²SCAN, whose 8.5% of exact exchange is the inverse of r²SCAN's optical permittivity. G₀W₀ gives only the slope of the host's gap, on r²SCAN's orbitals and lattice and among 6×6×6 k-points, and warned that its gap or screening isn't converged. Each relaxed cell was searched for lower electronic states, with an open shell's net spin held. A strained one starts from the unstrained structure and magnetic order, so another form may come lower under strain. Dipoles come from the stress less the perfect supercell's, averaged over the defect's own symmetry. Charged formation energies have Kumagai and Oba's correction, with r²SCAN's static permittivity and its slope in the strain. Their dipoles take the band edge's own slope, in place of the program's estimated offset.", "known_error": "Against measurements, and as a share of their mean size, HSE06 missed the volumes of 12 dopants in Si, Ge, GaAs and diamond by 20% on average, the pressure shifts of 16 levels in Si, Ge, GaAs and InP by 19%, and the traceless dipoles of 6 defects in Si and diamond by 26%, with every clear sign right. Most of those levels' shifts are largely the band's own. No other host was checked, and so no oxide or nitride.", "definitions": "Strain and stress are positive in tension. The conventional cell's a lies along x and its b in the plane of x and y, and tensors are listed as xx, yy, zz, yz, xz and xy. The elastic dipole is minus the formation energy's slope in the strain, with the atoms' chemical potentials fixed. The relaxation volume is that energy's slope in the pressure, where 1 Å³ is 6.24 meV/GPa. It's the crystal's change of volume at a fixed number of sites. An atom's listed neighbours are only its nearest, and may leave out bonds that are over about a tenth longer. A charged defect's values depend on where its electrons go, and have the Fermi level tied to the valence band's top unless they name the conduction band. Where a strain splits either edge, dipoles and slopes take its mean, while the series takes the highest valence state and the lowest conduction one. Under biaxial strain the crystal is a film on the named plane with a free face, and under uniaxial stress a bar along the named direction with free sides, both by linear elasticity. Slopes are for the printed orientation under each equivalent plane or direction. The series takes at each sign the one that lowers the energy most, as if the defect could turn. Each charge is oriented and turned by itself, so the difference of two charges' printed slopes needn't be a level's.", "notes": [], "host_crystal": {"space_group": "Fd-3m", "a_b_c_Å": {"HSE06": [5.439, 5.439, 5.439], "DD-r²SCAN": [5.438, 5.438, 5.438], "r²SCAN": [5.444, 5.444, 5.444]}, "volume_per_atom_Å3": {"HSE06": 20.11, "DD-r²SCAN": 20.1, "r²SCAN": 20.17}, "bulk_modulus_GPa": {"HSE06": 98, "DD-r²SCAN": 99, "r²SCAN": 97}, "elastic_constants_in_HSE06_GPa": {"C11": 169, "C12": 63, "C44": 81}, "band_gap_eV": {"HSE06": 1.14, "DD-r²SCAN": 1.13, "r²SCAN": 0.77}, "gap_under_pressure_meV_per_GPa": {"HSE06": -17.8, "DD-r²SCAN": -17.0, "r²SCAN": -17.7, "G₀W₀": -15.4}, "dipole_to_add_per_unit_charge_for_the_conduction_band_in_HSE06_eV": [-1.7, -1.7, -1.7, 0.0, 0.0, 0.0]}, "states": [{"charge": 0, "net_spin_μB": 0, "structure_in_HSE06": {"point_group_within_0.04_Å": "3m", "in_words": "One Pt has 3 Si at 2.35 Å and 1 Zn at 2.50 Å, and lies 0.23 Å from a site of Si, which in the perfect crystal has 4 neighbours at a mean 2.35 Å. One Zn has 3 Si at 2.36 Å and 1 Pt at 2.50 Å, and lies 0.38 Å from a site of Si, which in the perfect crystal has 4 neighbours at a mean 2.35 Å.", "nearest_atoms_Å": ["Pt -0.72 0.72 -0.72", "Zn 0.72 -0.72 0.72", "Si 1.88 -1.88 -0.97", "Si -2.16 -0.46 -2.16", "Si 0.46 2.16 -2.16", "Si -0.97 -1.88 1.88", "Si 1.88 0.97 1.88", "Si -2.16 2.16 0.46"]}, "Bader_charges_and_volumes_in_HSE06": "Pt -1.47 e and 29.8 Å³; Zn +0.13 e and 17.1 Å³", "elastic_dipole_eV": {"HSE06": [-1.2, -1.2, -1.2, 1.8, -1.8, 1.8], "DD-r²SCAN": [-1.2, -1.2, -1.2, 1.6, -1.6, 1.6], "r²SCAN": [-1.0, -1.0, -1.0, 1.5, -1.5, 1.5]}, "relaxation_volume_Å3": {"HSE06": -1.9, "DD-r²SCAN": -2.0, "r²SCAN": -1.7}, "slopes_of_the_formation_energy": {"meV_per_%_of_biaxial_strain": {"(0 0 1), (0 1 0), (1 0 0)": {"HSE06": 15, "DD-r²SCAN": 15, "r²SCAN": 13}}, "meV_per_%_of_strain_under_uniaxial_stress": {"[1 1 0], [1 0 -1], [0 1 1]": {"HSE06": -12, "DD-r²SCAN": -10, "r²SCAN": -10}, "[1 -1 0], [1 0 1], [0 1 -1]": {"HSE06": 27, "DD-r²SCAN": 24, "r²SCAN": 22}}}}, {"charge": -1, "net_spin_μB": 1, "structure_in_HSE06": {"point_group_within_0.04_Å": "m", "in_words": "One Pt has 3 Si at 2.32 to 2.33 Å and 1 Zn at 2.53 Å, and lies on a site of Si, which in the perfect crystal has 4 neighbours at a mean 2.35 Å. One Zn has 3 Si at 2.35 to 2.37 Å and 1 Pt at 2.53 Å, and lies 0.20 Å from a site of Si, which in the perfect crystal has 4 neighbours at a mean 2.35 Å. The largest moments, in μB, are 0.24 on Pt, 0.12 on Si and 0.11 on Si.", "nearest_atoms_Å": ["Pt 0.77 0.71 0.71", "Zn -0.77 -0.71 -0.71", "Si -0.56 2.05 2.05", "Si 2.01 2.15 -0.64", "Si 2.01 -0.64 2.15", "Si -2.00 0.83 -1.99", "Si -2.00 -1.99 0.83", "Si 0.81 -1.96 -1.96"]}, "Bader_charges_and_volumes_in_HSE06": "Pt -1.57 e and 30.3 Å³; Zn +0.20 e and 16.9 Å³", "elastic_dipole_eV": {"HSE06": [-1.6, 1.5, 1.5, -5.5, -0.8, -0.8], "DD-r²SCAN": [-2.1, 1.0, 1.0, -5.4, -0.8, -0.8], "r²SCAN": [-2.2, 0.9, 0.9, -5.2, -0.8, -0.8]}, "relaxation_volume_Å3": {"HSE06": 0.7, "DD-r²SCAN": 0.0, "r²SCAN": -0.2}, "relaxation_volume_with_the_Fermi_level_at_the_conduction_band_Å3": {"HSE06": 3.6, "DD-r²SCAN": 2.7, "r²SCAN": 2.6}, "slopes_of_the_formation_energy": {"meV_per_%_of_biaxial_strain": {"(0 0 1), (0 1 0)": {"HSE06": 12, "DD-r²SCAN": 18, "r²SCAN": 19}, "(1 0 0)": {"HSE06": -41, "DD-r²SCAN": -36, "r²SCAN": -34}}, "meV_per_%_of_strain_under_uniaxial_stress": {"[1 1 0], [1 0 1]": {"HSE06": 14, "DD-r²SCAN": 17, "r²SCAN": 18}, "[1 -1 0], [1 0 -1]": {"HSE06": -2, "DD-r²SCAN": 0, "r²SCAN": 1}, "[0 1 1]": {"HSE06": 39, "DD-r²SCAN": 40, "r²SCAN": 40}, "[0 1 -1]": {"HSE06": -77, "DD-r²SCAN": -74, "r²SCAN": -71}}}}], "levels": [{"transition": "(0/-1)", "above_the_valence_band_eV": {"HSE06": 0.95, "DD-r²SCAN": 0.91, "r²SCAN": 0.75}, "growth_of_its_distance_from_the_valence_band_meV_per_GPa": {"HSE06": 17, "DD-r²SCAN": 12, "r²SCAN": 9}, "growth_of_its_distance_from_the_conduction_band_meV_per_GPa": {"HSE06": -34, "DD-r²SCAN": -29, "r²SCAN": -27}}], "agreement_of_the_methods": "Each of the defect's volumes and slopes has 3 methods. Of the 13 that aren't close to zero, they differ on the sign of 1 (the volume of the charge -1), and their range is a median 20% of the largest size. They agree on the order of the charges' volumes.", "series_in_HSE06": {"hydrostatic_pressure": {"volume_change_%": [-1.5, 0.0, 1.5], "pressure_GPa": [1.52, 0.0, -1.42], "band_gap_eV": [1.109, 1.136, 1.162], "charge_0": {"change_in_formation_energy_meV": [-23, 0, 14], "mean_distance_from_Pt_to_its_3_nearest_Si_Å": [2.346, 2.353, 2.36], "mean_distance_from_Zn_to_its_3_nearest_Si_Å": [2.344, 2.359, 2.374]}, "charge_-1": {"change_in_formation_energy_meV": [4, 0, -8], "mean_distance_from_Pt_to_its_3_nearest_Si_Å": [2.32, 2.327, 2.335], "mean_distance_from_Zn_to_its_3_nearest_Si_Å": [2.344, 2.359, 2.374]}, "(0/-1)_above_the_valence_band_eV": [0.973, 0.946, 0.924]}, "biaxial_strain_on_(0 0 1)_unless_another_is_named": {"strain_%": [-2.0, -1.0, 0.0, 1.0, 2.0], "stress_GPa": [-3.92, -1.9, 0.0, 1.8, 3.49], "volume_change_per_unit_strain": 1.26, "band_gap_eV": [0.89, 1.015, 1.136, 0.965, 0.799], "rise_of_the_valence_top_beyond_its_mean_slope_meV": [97, 46, 0, 86, 169], "what_spin–orbit_coupling_would_add_to_that_rise_meV": [0, 0, 0, -14, -16], "charge_0": {"change_in_formation_energy_meV": [-85, -27, 0, 5, -8], "mean_distance_from_Pt_to_its_3_nearest_Si_Å": [2.348, 2.349, 2.353, 2.359, 2.365], "mean_distance_from_Zn_to_its_3_nearest_Si_Å": [2.334, 2.346, 2.359, 2.372, 2.385]}, "charge_-1": {"plane": ["(0 0 1)", "(0 0 1)", null, "(1 0 0)", "(1 0 0)"], "change_in_formation_energy_meV": [-208, -83, 0, -133, -275], "mean_distance_from_Pt_to_its_3_nearest_Si_Å": [2.315, 2.321, 2.327, 2.333, 2.339], "mean_distance_from_Zn_to_its_3_nearest_Si_Å": [2.332, 2.346, 2.359, 2.372, 2.385]}, "(0/-1)_above_the_valence_band_eV": [0.824, 0.89, 0.946, 0.808, 0.679]}, "uniaxial_stress_along_[1 1 0]_unless_another_is_named": {"strain_%": [-1.0, 0.0, 1.0], "stress_GPa": [-1.76, 0.0, 1.7], "volume_change_per_unit_strain": 0.59, "band_gap_eV": [1.027, 1.136, 1.048], "rise_of_the_valence_top_beyond_its_mean_slope_meV": [74, 0, 40], "what_spin–orbit_coupling_would_add_to_that_rise_meV": [-13, 0, -5], "charge_0": {"direction": ["[1 -1 0]", null, "[1 1 0]"], "change_in_formation_energy_meV": [-34, 0, -15], "mean_distance_from_Pt_to_its_3_nearest_Si_Å": [2.353, 2.353, 2.357], "mean_distance_from_Zn_to_its_3_nearest_Si_Å": [2.355, 2.359, 2.367]}, "charge_-1": {"direction": ["[0 1 1]", null, "[0 1 -1]"], "change_in_formation_energy_meV": [-119, 0, -118], "mean_distance_from_Pt_to_its_3_nearest_Si_Å": [2.327, 2.327, 2.331], "mean_distance_from_Zn_to_its_3_nearest_Si_Å": [2.355, 2.359, 2.367]}, "(0/-1)_above_the_valence_band_eV": [0.861, 0.946, 0.844]}}, "run_times": ["HSE06 relaxation and search for lower states of the perfect supercell, in the DFT code (256 atoms): 30 s on one H200.", "HSE06 relaxation and search for lower states, in the DFT code, 2 runs (256 atoms): 43 to 89 s each on one H100.", "HSE06 relaxations and searches for lower states under strain of the perfect supercell, in the DFT code, 2 runs (256 atoms): 59 to 105 s each on one H100.", "HSE06 relaxations and searches for lower states under strain of the perfect supercell, in the DFT code, 5 runs (256 atoms): 60 to 110 s each on one H200.", "HSE06 relaxations and searches for lower states under strain, in the DFT code, 2 runs (256 atoms): 289 to 311 s each on one H100.", "DD-r²SCAN relaxation and search for lower states of the perfect supercell, in the DFT code (256 atoms): 62 s on one H200.", "DD-r²SCAN relaxation and search for lower states, in the DFT code, 2 runs (256 atoms): 72 to 102 s each on one H100.", "r²SCAN relaxation and search for lower states of the perfect supercell, in the DFT code (256 atoms): 229 s on 16 vCPUs (AMD EPYC).", "r²SCAN relaxation and search for lower states, in the DFT code, 2 runs (256 atoms): 490 to 971 s each on 16 vCPUs (AMD EPYC 9755)."]}